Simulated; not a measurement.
{"subject": "Diffusion of Cl along the coincidence interface of Ir(111) with Si-terminated 3C-SiC(111)", "series": ["Solutes and the host's own atoms diffusing along the coincidence interface of Ir(111) with Si-terminated 3C-SiC(111), in which the moving element changes", "Diffusion of Cl along interfaces of Ir (fcc), in which the liner or cap changes"], "method": "Plane-wave PAW r²SCAN, at a cutoff of 570 eV, with no spin–orbit coupling, zero-point energy, tunnelling or entropy. The periodic cell has 144 sites and one defect, 9.4 Å from its images. Its size is fixed, as are the atoms at its second interface, 13.2 Å away through the Ir and 10.3 Å on the other side. The perfect crystal's cell has 108 sites, and meshes that are about as dense. A learned potential proposed the defect's forms and the hops between them, some of several atoms at once, from 4.5 Å into the Ir, where heights are negative, to 1.0 Å beyond the interface. The guest wasn't tried on the sites of the SiC or inside that, where it may lie lower. An optimiser of ours then relaxed on r²SCAN's forces the forms that might be lowest, and the forms and saddles of the lowest routes, aiming at 0.03 eV/Å, on 6 k-points and with a Gaussian smearing of 0.25 eV. Those runs had no spin. It passed by those of the host's hops that the potential, corrected by the case's DFT results, put about 0.3 eV or more under their route's top. Hops in which atoms pass from site to site in a ring round the cell were left out. Each relaxed hop was traced from end to end, in steps that move no atom by more than about 1 Å, so a short one may have no points but its ends and its top. No frequencies were calculated. Each energy is a single point on 31 k-points, with a search for lower electronic states, extrapolated from a smearing of 0.15 eV. There the program solves a few k-points and interpolates to the rest, and the search's trials take a coarser mesh. The other methods are such single points on r²SCAN's deciding structures, on 31 k-points, scaled to their own volume of Ir: PBEsol (390 eV, lengths × 0.9959) and RPBE (390 eV, lengths × 1.011). Lengths, charges and moments are r²SCAN's. A route is a chain of hops that carries Cl on without end, at least partly along the named direction, and its migration barrier is its highest point over that defect's lowest form. A guest and its vacancy or extra atom travel together, within about half the cell's width, so routes on which they part are left out. Each activation energy counts from the lowest state in its own cell, so where the interface binds the mover it can have a higher one than the crystal and still carry more. An activation energy adds the cost of forming that defect from the lowest state of Cl in the same cell, with the host's atoms taken from or given to the perfect crystal.", "known_errors": "In random cases without a gap, a second search, twice as hard and on another potential, changed the easiest direction's value by 0.03 eV on average (2% of the mean value), and by over 0.1 eV in 4 of 32, and the other direction's by 0.02 eV on average (1% of the mean value), and by over 0.1 eV in 3 of 32. In tests, mostly of metals' grain boundaries, a new search in a cell of about twice the area changed the easiest direction's value by 0.15 eV on average (8% of the mean value), and by over 0.1 eV in 7 of 12, and the other direction's by 0.13 eV on average (6% of the mean value), and by over 0.1 eV in 3 of 11. One ordered boundary or interface at 0 K isn't a real one, which is more disordered and has many routes.", "lab_check": "This sort missed its lab check, of activation energies along wires' interfaces. Differences between liners or caps were off by 0.39 eV, or 128% of their measured size. Real liners and caps are often amorphous, and ours are crystals.", "clean_interface": {"method": "r²SCAN", "surface_cells_of_wire_and_partner": [4, 3], "angle_between_their_shortest_lattice_vectors_deg": 30.0, "wire_strain_percent": 0, "partner_principal_strains_percent": [1.9, 1.9], "wire_thickness_A": 13.2, "partner_thickness_A": 10.3, "wire_atoms_in_a_full_layer": 12, "wire_atoms_added_at_the_interface": 0, "wires_outer_layers": [{"atoms": 12, "spacing_from_the_partners_first_layer_A": 2.29}], "pairs_across_the_interface": {"Ir-C": {"shortest_A": 2.82}, "Ir-Si": {"shortest_A": 2.41, "within_3.02_A": {"pairs_per_nm2": 23.4, "mean_A": 2.69}}}, "work_of_separation_J_m2": 4.42, "work_of_parting_one_layer_within_the_wire_J_m2": 4.22, "found_by": "learned potentials' searches over translations and the number of the wire's atoms, with the lowest forms relaxed in r²SCAN. The orientation and termination were chosen, and the interface was kept sharp."}, "in_the_perfect_crystal": [{"defect": "Cl on a site", "searched": {"PET-MAD": {"starts": 5, "forms": 1}, "r²SCAN": {"forms": 1}}, "forms": [{"form": "A", "Cl": {"neighbours_A": {"Ir": [2.34, 2.34, 2.34]}, "next_atom_beyond_those_A": 2.84, "Voronoi_volume_A3": 14.7, "from_the_nearest_Ir_site_A": 0.6, "Bader_charge_e": -0.31}, "over_the_lowest_form_eV": {"r²SCAN": 0.0}}], "lowest_form_over_the_lowest_state_of_Cl_here_eV": {"r²SCAN": 0.2, "PBEsol": 0.0, "RPBE": 0.1}}, {"defect": "Cl in place of Ir, with one Ir vacancy", "searched": {"PET-MAD": {"starts": 26, "forms": 10, "paths": 221}, "r²SCAN": {"forms": 2, "paths": 1, "further_tops_looked_at": 5}}, "forms": [{"form": "A", "Cl": {"neighbours_A": {"Ir": [2.4, 2.4, 2.4, 2.4]}, "next_atom_beyond_those_A": 3.08, "Voronoi_volume_A3": 17.7, "from_the_nearest_Ir_site_A": 1.36, "Bader_charge_e": -0.37}, "emptiest_Ir_site_before_it_was_emptied": {"neighbours_A": {"Ir": [2.72, 2.72, 2.72, 2.72, 2.72, 2.72, 2.72, 2.72, 2.72, 2.72, 2.72, 2.72]}, "next_atom_beyond_those_A": 3.84, "Voronoi_volume_A3": 14.2}, "nearest_atom_to_that_site_now_A": 1.36, "Cl_to_that_A": 1.36, "over_the_lowest_form_eV": {"r²SCAN": 0.0}}, {"form": "B", "Cl": {"neighbours_A": {"Ir": [2.32, 2.35, 2.37]}, "next_atom_beyond_those_A": 2.79, "Voronoi_volume_A3": 14.8, "from_the_nearest_Ir_site_A": 0.63, "Bader_charge_e": -0.32}, "emptiest_Ir_site_before_it_was_emptied": {"neighbours_A": {"Ir": [2.72, 2.72, 2.72, 2.72, 2.72, 2.72, 2.72, 2.72, 2.72, 2.72, 2.72, 2.72]}, "next_atom_beyond_those_A": 3.84, "Voronoi_volume_A3": 14.2}, "nearest_atom_to_that_site_now_A": 2.52, "Cl_to_that_A": 4.37, "over_the_lowest_form_eV": {"r²SCAN": 1.72}}], "lowest_form_over_the_lowest_state_of_Cl_here_eV": {"r²SCAN": 0.0, "PBEsol": 0.2, "RPBE": 0.0}, "main_hops": [{"hop": 1, "between_forms": ["A", "B"], "atoms_that_move_A": [["Ir", 2.63], ["Cl", 1.42]], "Cl_at_the_top": {"neighbours_A": {"Ir": [2.35, 2.39, 2.46, 2.46, 2.53]}, "next_atom_beyond_those_A": 3.03, "Voronoi_volume_A3": 16.0, "Bader_charge_e": -0.35}, "top_over_its_two_ends_eV": {"r²SCAN": [3.19, 1.47]}, "top_over_the_lowest_form_eV": {"r²SCAN": 3.19}}], "lowest_route_in_any_direction": {"hops_in_a_repeat": 6, "repeat_A": 2.72, "highest_hop": 1, "migration_barrier_eV": {"r²SCAN": 3.19, "PBEsol": 3.26, "RPBE": 2.98}}}, {"defect": "Cl as an interstitial, or on a site beside an interstitial Ir atom", "not_calculated": "The learned potential put this defect's forms, and any routes that it found, over 1 eV above another's."}], "at_the_interface": [{"defect": "Cl on a site", "searched": {"PET-MAD": {"starts": 20, "forms": 5}, "r²SCAN": {"forms": 1}}, "forms": [{"form": "A", "Cl": {"height_A": -0.61, "neighbours_A": {"Si": [2.14], "Ir": [2.32, 2.4]}, "next_atom_beyond_those_A": 2.81, "Voronoi_volume_A3": 16.2, "from_the_nearest_Ir_site_A": 0.78, "Bader_charge_e": -0.63}, "over_the_lowest_form_eV": {"r²SCAN": 0.0}}], "lowest_form_over_the_lowest_state_of_Cl_here_eV": {"r²SCAN": 0.56, "PBEsol": 0.25, "RPBE": 0.5}}, {"defect": "Cl in place of Ir, with one Ir vacancy", "searched": {"PET-MAD": {"starts": 96, "forms": 60, "paths": 189}, "r²SCAN": {"forms": 9, "paths": 7, "further_tops_looked_at": 6}}, "forms": [{"form": "A", "Cl": {"height_A": -0.68, "neighbours_A": {"Si": [2.11], "Ir": [2.5, 2.5]}, "next_atom_beyond_those_A": 2.88, "Voronoi_volume_A3": 19.5, "from_the_nearest_Ir_site_A": 1.09, "Bader_charge_e": -0.69}, "emptiest_Ir_site_before_it_was_emptied": {"height_A": -1.15, "neighbours_A": {"Ir": [2.67, 2.67, 2.67, 2.7, 2.7, 2.7, 2.77, 2.77, 2.77], "C": [2.82], "Si": [2.97, 2.97, 2.97]}, "next_atom_beyond_those_A": 3.84, "Voronoi_volume_A3": 14.8}, "nearest_atom_to_that_site_now_A": 1.74, "Cl_to_that_A": 1.74, "over_the_lowest_form_eV": {"r²SCAN": 0.0}}, {"form": "B", "Cl": {"height_A": -0.68, "neighbours_A": {"Si": [2.15], "Ir": [2.36]}, "next_atom_beyond_those_A": 2.63, "Voronoi_volume_A3": 19.1, "from_the_nearest_Ir_site_A": 1.05, "Bader_charge_e": -0.67}, "emptiest_Ir_site_before_it_was_emptied": {"height_A": -1.14, "neighbours_A": {"Si": [2.41], "Ir": [2.67, 2.69, 2.72, 2.72, 2.72, 2.72, 2.73, 2.74, 2.77]}, "next_atom_beyond_those_A": 3.35, "Voronoi_volume_A3": 14.8}, "nearest_atom_to_that_site_now_A": 1.89, "Cl_to_that_A": 1.89, "over_the_lowest_form_eV": {"r²SCAN": 1.2}}, {"form": "C", "Cl": {"height_A": -0.62, "neighbours_A": {"Si": [2.14], "Ir": [2.32, 2.4]}, "next_atom_beyond_those_A": 2.92, "Voronoi_volume_A3": 16.5, "from_the_nearest_Ir_site_A": 0.84, "Bader_charge_e": -0.63}, "emptiest_Ir_site_before_it_was_emptied": {"height_A": -1.15, "neighbours_A": {"Ir": [2.67, 2.67, 2.67, 2.7, 2.7, 2.7, 2.77, 2.77, 2.77], "C": [2.82], "Si": [2.97, 2.97, 2.97]}, "next_atom_beyond_those_A": 3.84, "Voronoi_volume_A3": 14.8}, "nearest_atom_to_that_site_now_A": 2.49, "Cl_to_that_A": 4.5, "over_the_lowest_form_eV": {"r²SCAN": 1.64}}, {"form": "D", "Cl": {"height_A": -0.61, "neighbours_A": {"Si": [2.13], "Ir": [2.34, 2.44]}, "next_atom_beyond_those_A": 2.85, "Voronoi_volume_A3": 16.4, "from_the_nearest_Ir_site_A": 0.78, "Bader_charge_e": -0.64}, "emptiest_Ir_site_before_it_was_emptied": {"height_A": -1.14, "neighbours_A": {"Si": [2.41], "Ir": [2.67, 2.69, 2.72, 2.72, 2.72, 2.72, 2.73, 2.74, 2.77]}, "next_atom_beyond_those_A": 3.35, "Voronoi_volume_A3": 14.8}, "nearest_atom_to_that_site_now_A": 2.27, "Cl_to_that_A": 4.92, "over_the_lowest_form_eV": {"r²SCAN": 2.3}}], "lowest_form_over_the_lowest_state_of_Cl_here_eV": {"r²SCAN": 0.0, "PBEsol": 0.0, "RPBE": 0.0}, "main_hops": [{"hop": 1, "between_forms": ["B", "D"], "atoms_that_move_A": [["Ir", 2.75], ["Cl", 2.11]], "Cl_at_the_top": {"height_A": -0.73, "neighbours_A": {"Si": [2.35, 2.66], "Ir": [2.48, 2.65, 2.9, 2.96], "C": [2.84]}, "next_atom_beyond_those_A": 3.18, "Voronoi_volume_A3": 16.8, "Bader_charge_e": -0.61}, "top_over_its_two_ends_eV": {"r²SCAN": [2.4, 1.29]}, "top_over_the_lowest_form_eV": {"r²SCAN": 3.6}}, {"hop": 2, "between_forms": ["D", "C"], "atoms_that_move_A": [["Ir", 2.23]], "Ir_at_the_top": {"height_A": -1.18, "neighbours_A": {"Si": [2.37], "Ir": [2.44, 2.53, 2.59, 2.86, 2.87]}, "next_atom_beyond_those_A": 3.26, "Voronoi_volume_A3": 18.3, "Bader_charge_e": -0.44, "moment_muB": 0.42}, "top_over_its_two_ends_eV": {"r²SCAN": [1.37, 2.04]}, "top_over_the_lowest_form_eV": {"r²SCAN": 3.67}}], "lowest_route_along_[-101]": {"hops_in_a_repeat": 9, "repeat_A": {"[-101]": 2.72, "[1-21]": 4.71}, "highest_hop": 2, "migration_barrier_eV": {"r²SCAN": 3.67, "PBEsol": 3.89, "RPBE": 3.45}}, "lowest_route_along_[1-21]": {"hops_in_a_repeat": 9, "repeat_A": {"[-101]": 2.72, "[1-21]": 4.71}, "highest_hop": 2, "migration_barrier_eV": {"r²SCAN": 3.67, "PBEsol": 3.89, "RPBE": 3.45}}}, {"defect": "Cl as an interstitial, or on a site beside an interstitial Ir atom", "not_calculated": "The learned potential put this defect's forms, and any routes that it found, over 1 eV above another's."}], "result": {"in the perfect crystal": {"carried_in_r²SCAN_by": "Cl in place of Ir, with one Ir vacancy", "activation_energy_eV": {"r²SCAN": 3.19, "PBEsol": 3.47, "RPBE": 2.98}}, "along [-101]": {"carried_in_r²SCAN_by": "Cl in place of Ir, with one Ir vacancy", "activation_energy_eV": {"r²SCAN": 3.67, "PBEsol": 3.89, "RPBE": 3.45}}, "along [1-21]": {"carried_in_r²SCAN_by": "Cl in place of Ir, with one Ir vacancy", "activation_energy_eV": {"r²SCAN": 3.67, "PBEsol": 3.89, "RPBE": 3.45}}, "segregation_energy_eV_negative_if_bound": {"r²SCAN": -2.38, "PBEsol": -1.98, "RPBE": -2.25}, "easiest_top_over_the_lowest_state_in_the_perfect_crystal_eV": {"r²SCAN": 1.3, "PBEsol": 1.9, "RPBE": 1.2}, "easiest_direction_less_the_perfect_crystal_eV": {"r²SCAN": 0.48, "PBEsol": 0.42, "RPBE": 0.47}, "agreement": "The methods agree on the sign. In r²SCAN, PBEsol and RPBE the activation energy is higher along the interface. They span 0.06 eV, or 12% of the largest.", "with_the_segregation_energy_counted": {"about": "That difference plus the segregation energy is the change in the activation energy of the flux of Cl, while it's dilute and in equilibrium with the perfect crystal. A strongly bound one soon fills its sites, and then gains less.", "easiest_direction_less_the_perfect_crystal_eV": {"r²SCAN": -1.89, "PBEsol": -1.57, "RPBE": -1.78}, "agreement": "The methods agree on the sign. In r²SCAN, PBEsol and RPBE that flux has a lower activation energy along the interface. They span 0.32 eV, or 17% of the largest."}, "log10_rates": {"about": "The common logarithm of (kT/h) exp(−E/kT), per second, with that activation energy as E. The prefactor is assumed, and entropies and correlation are left out, so it may be off by a few powers of ten.", "at_100_C": {"easiest direction": {"r²SCAN": -36.7, "PBEsol": -39.6, "RPBE": -33.7, "spread": 5.9}, "perfect crystal": {"r²SCAN": -30.2, "PBEsol": -34.0, "RPBE": -27.4, "spread": 6.6}}, "at_400_C": {"easiest direction": {"r²SCAN": -14.3, "PBEsol": -16.0, "RPBE": -12.7, "spread": 3.3}, "perfect crystal": {"r²SCAN": -10.7, "PBEsol": -12.8, "RPBE": -9.2, "spread": 3.6}}}}, "structures": {"of": "Cl in place of Ir, with one Ir vacancy, at the interface, relaxed in r²SCAN", "cell_A": [[8.1561, 4.7089, 0.0], [-8.1561, 4.7089, 0.0], [0.0, 0.0, 23.4848]], "interface_at_z_A": 11.74, "symbols": "Si Si Si C C C Si Si Si C C C Si Si Si C C C Ir Ir Ir Ir Ir Ir Ir Ir Ir Ir Ir Ir Si Si Si C C C Si Si Si C C C Si Si Si C C C Si Si Si C C C Si Si Si C C C Si Si Si C C C Si Si Si C C C Si Si Si C C C Si Si Si C C C Ir Ir Ir Ir Ir Ir Ir Ir Ir Ir Ir Ir Ir Ir Ir Ir Ir Ir Ir Ir Ir Ir Ir Ir Ir Ir Ir Ir Ir Ir Ir Ir Ir Ir Ir Ir Ir Ir Ir Ir Ir Ir Ir Ir Ir Ir Ir Ir Ir Ir Ir Ir Ir Ir Ir Ir Ir Ir Cl", "lowest_form_A": [[2.73, 1.57, 20.45], [-2.7, 4.69, 20.45], [-0.01, 3.13, 20.45], [-1.8, 3.13, 20.97], [0.91, 1.56, 21.09], [0.91, 4.7, 21.06], [0.01, 6.28, 20.45], [-5.42, 9.4, 20.45], [-2.72, 7.84, 20.45], [-4.52, 7.84, 20.97], [-1.8, 6.27, 21.09], [-1.8, 9.41, 21.06], [5.45, 6.28, 20.45], [0.02, 9.4, 20.45], [2.71, 7.84, 20.45], [0.91, 7.84, 20.97], [3.63, 6.27, 21.09], [3.63, 9.41, 21.06], [0.9, 3.14, 23.01], [2.29, 0.78, 23.01], [4.99, 0.76, 23.01], [-1.8, 3.13, 23.06], [-1.82, 7.85, 23.01], [-0.43, 5.49, 23.01], [2.27, 5.46, 23.01], [-4.52, 7.84, 23.06], [3.62, 7.85, 23.01], [5.01, 5.49, 23.01], [7.7, 5.46, 23.01], [0.91, 7.84, 23.06], [2.81, 1.52, 12.87], [2.71, 4.6, 12.87], [0.03, 3.08, 13.17], [-1.78, 3.1, 13.59], [0.95, 1.49, 13.52], [0.93, 4.66, 13.59], [0.93, 4.68, 15.46], [-1.8, 3.11, 15.46], [0.94, 1.51, 15.44], [-0.88, 1.54, 16.06], [-0.89, 4.69, 16.05], [1.83, 3.1, 16.06], [1.83, 3.11, 17.94], [-0.89, 1.55, 17.94], [-0.9, 4.69, 17.94], [-2.71, 4.7, 18.55], [0.02, 3.12, 18.55], [2.73, 1.54, 18.56], [0.09, 6.24, 12.86], [-0.0, 9.32, 12.87], [-2.74, 7.89, 12.88], [-4.51, 7.81, 13.59], [-1.79, 6.25, 13.4], [-1.79, 9.38, 13.6], [-1.79, 9.38, 15.45], [-4.51, 7.82, 15.44], [-1.79, 6.25, 15.39], [-3.6, 6.25, 16.04], [-3.61, 9.39, 16.05], [-0.89, 7.81, 16.05], [-0.89, 7.82, 17.94], [-3.6, 6.26, 17.94], [-3.62, 9.4, 17.94], [-5.43, 9.4, 18.56], [-2.7, 7.83, 18.55], [0.01, 6.25, 18.55], [5.54, 6.23, 12.88], [5.42, 9.33, 12.86], [2.7, 7.88, 12.88], [0.93, 7.8, 13.59], [3.65, 6.24, 13.42], [3.65, 9.38, 13.6], [3.65, 9.38, 15.45], [0.93, 7.81, 15.44], [3.64, 6.24, 15.39], [1.84, 6.25, 16.05], [1.84, 9.37, 16.07], [4.55, 7.81, 16.05], [4.54, 7.82, 17.94], [1.83, 6.26, 17.94], [1.83, 9.39, 17.95], [0.01, 9.4, 18.56], [2.74, 7.82, 18.56], [5.45, 6.25, 18.56], [2.26, 2.34, 1.74], [0.91, 4.71, 1.68], [-1.82, 4.72, 1.74], [-0.44, 2.35, 1.74], [3.63, 1.57, 3.94], [2.26, 3.93, 3.93], [-0.45, 3.94, 3.93], [0.91, 1.58, 3.97], [4.98, 0.81, 6.17], [-1.82, 3.16, 6.18], [0.92, 3.16, 6.16], [2.26, 0.79, 6.16], [-1.8, 4.72, 8.41], [-0.46, 2.37, 8.31], [2.23, 2.37, 8.39], [0.89, 4.73, 8.37], [3.53, 1.58, 10.57], [2.31, 4.0, 10.56], [-0.46, 7.05, 1.74], [-1.81, 9.41, 1.68], [-4.53, 9.43, 1.74], [-3.16, 7.06, 1.75], [0.91, 6.29, 3.95], [-0.46, 8.64, 3.94], [-3.18, 8.64, 3.95], [-1.82, 6.28, 3.96], [2.26, 5.51, 6.16], [-4.53, 7.86, 6.18], [-1.8, 7.86, 6.15], [-0.46, 5.5, 6.16], [-4.53, 9.45, 8.37], [-3.18, 7.08, 8.39], [-0.46, 7.07, 8.39], [-1.79, 9.44, 8.38], [-3.16, 8.62, 10.6], [-1.83, 6.32, 10.58], [0.84, 6.33, 10.57], [-0.42, 8.72, 10.58], [4.98, 7.05, 1.75], [3.62, 9.41, 1.68], [0.9, 9.43, 1.75], [2.28, 7.06, 1.75], [6.34, 6.28, 3.93], [4.99, 8.63, 3.95], [2.27, 8.64, 3.93], [3.62, 6.28, 3.97], [7.69, 5.51, 6.15], [0.91, 7.86, 6.19], [3.63, 7.87, 6.15], [4.99, 5.5, 6.16], [0.9, 9.47, 8.41], [2.27, 7.07, 8.37], [4.99, 7.11, 8.39], [3.59, 9.46, 8.38], [2.29, 8.59, 10.59], [3.61, 6.3, 10.57], [6.25, 6.27, 10.59], [4.99, 8.71, 10.57], [0.07, 3.01, 11.06]], "top_of_the_easiest_route_A": [[2.73, 1.57, 20.45], [-2.7, 4.69, 20.45], [-0.01, 3.13, 20.45], [-1.8, 3.13, 20.97], [0.91, 1.56, 21.09], [0.91, 4.7, 21.06], [0.01, 6.28, 20.45], [-5.42, 9.4, 20.45], [-2.72, 7.84, 20.45], [-4.52, 7.84, 20.97], [-1.8, 6.27, 21.09], [-1.8, 9.41, 21.06], [5.45, 6.28, 20.45], [0.02, 9.4, 20.45], [2.71, 7.84, 20.45], [0.91, 7.84, 20.97], [3.63, 6.27, 21.09], [3.63, 9.41, 21.06], [0.9, 3.14, 23.01], [2.29, 0.78, 23.01], [4.99, 0.76, 23.01], [-1.8, 3.13, 23.06], [-1.82, 7.85, 23.01], [-0.43, 5.49, 23.01], [2.27, 5.46, 23.01], [-4.52, 7.84, 23.06], [3.62, 7.85, 23.01], [5.01, 5.49, 23.01], [7.7, 5.46, 23.01], [0.91, 7.84, 23.06], [2.85, 1.55, 12.9], [2.79, 4.65, 12.91], [0.08, 3.15, 13.24], [-1.74, 3.12, 13.62], [0.98, 1.54, 13.51], [0.99, 4.72, 13.65], [0.97, 4.72, 15.5], [-1.77, 3.12, 15.49], [0.97, 1.53, 15.46], [-0.85, 1.55, 16.07], [-0.86, 4.7, 16.07], [1.86, 3.12, 16.07], [1.85, 3.12, 17.95], [-0.87, 1.55, 17.95], [-0.88, 4.7, 17.95], [-2.7, 4.7, 18.56], [0.04, 3.13, 18.56], [2.75, 1.55, 18.56], [0.13, 6.28, 12.88], [0.02, 9.35, 12.88], [-2.7, 7.9, 12.89], [-4.47, 7.82, 13.61], [-1.75, 6.27, 13.44], [-1.75, 9.4, 13.6], [-1.76, 9.4, 15.46], [-4.48, 7.83, 15.46], [-1.76, 6.27, 15.4], [-3.57, 6.26, 16.05], [-3.58, 9.4, 16.08], [-0.85, 7.82, 16.05], [-0.87, 7.83, 17.94], [-3.59, 6.26, 17.94], [-3.59, 9.4, 17.95], [-5.41, 9.41, 18.56], [-2.68, 7.83, 18.56], [0.03, 6.26, 18.56], [5.54, 6.25, 12.9], [5.48, 9.36, 12.9], [2.8, 7.81, 12.9], [0.99, 7.84, 13.56], [3.71, 6.23, 13.53], [3.69, 9.38, 13.58], [3.68, 9.4, 15.45], [0.96, 7.84, 15.44], [3.69, 6.25, 15.43], [1.88, 6.28, 16.08], [1.86, 9.4, 16.07], [4.58, 7.83, 16.07], [4.56, 7.83, 17.95], [1.85, 6.27, 17.96], [1.84, 9.4, 17.95], [0.02, 9.41, 18.56], [2.76, 7.84, 18.57], [5.46, 6.26, 18.56], [2.25, 2.33, 1.73], [0.9, 4.7, 1.68], [-1.83, 4.71, 1.74], [-0.45, 2.34, 1.74], [3.6, 1.57, 3.94], [2.24, 3.91, 3.92], [-0.48, 3.92, 3.94], [0.89, 1.56, 3.96], [4.95, 0.78, 6.16], [-1.84, 3.15, 6.17], [0.88, 3.14, 6.16], [2.24, 0.77, 6.17], [-1.81, 4.73, 8.37], [-0.52, 2.34, 8.33], [2.19, 2.36, 8.39], [0.88, 4.73, 8.35], [0.79, 1.43, 10.45], [3.45, 1.6, 10.59], [2.41, 4.18, 10.58], [-0.47, 7.05, 1.74], [-1.82, 9.41, 1.67], [-4.55, 9.42, 1.74], [-3.17, 7.05, 1.74], [0.88, 6.26, 3.9], [-0.48, 8.63, 3.93], [-3.19, 8.63, 3.92], [-1.84, 6.27, 3.96], [2.24, 5.49, 6.12], [-4.56, 7.84, 6.17], [-1.84, 7.84, 6.13], [-0.48, 5.49, 6.14], [-4.57, 9.43, 8.33], [-3.24, 7.04, 8.35], [-0.51, 7.08, 8.38], [-1.88, 9.43, 8.35], [-3.18, 8.57, 10.6], [-1.89, 6.34, 10.51], [0.8, 6.35, 10.54], [-0.49, 8.69, 10.57], [4.96, 7.05, 1.74], [3.62, 9.41, 1.67], [0.89, 9.42, 1.74], [2.27, 7.05, 1.74], [6.33, 6.27, 3.92], [4.96, 8.63, 3.92], [2.25, 8.64, 3.92], [3.6, 6.27, 3.96], [7.67, 5.49, 6.14], [0.87, 7.84, 6.12], [3.61, 7.86, 6.13], [4.96, 5.49, 6.14], [0.87, 9.39, 8.33], [2.18, 7.03, 8.26], [4.9, 7.08, 8.38], [3.56, 9.39, 8.43], [3.1, 7.55, 10.57], [6.07, 6.23, 10.58], [5.24, 8.71, 10.62], [0.14, 3.56, 11.16]]}, "run_times": ["search for forms and paths on the learned potential PET-MAD, 17 runs (107 to 144 atoms): 2 to 1,022 s each on 8 vCPUs (AMD EPYC, Intel Xeon).", "search for forms and paths on the learned potential PET-MAD, 2 runs (143 to 145 atoms): 2,905 to 7,077 s each on 16 vCPUs (AMD EPYC).", "force constants on the learned potential PET-MAD, from which DFT's optimiser starts, 6 runs (143 to 144 atoms): 52 to 199 s each on 8 vCPUs (AMD EPYC, Intel Xeon).", "r²SCAN relaxations of forms, paths and saddles in the DFT code, 11 runs (143 to 144 atoms): 10 to 141 s each on one H100.", "r²SCAN single point, with a search for lower electronic states, in the DFT code, 11 runs (107 to 144 atoms): 40 to 65 s each on one H100.", "PBEsol stresses of the perfect crystal, for its lattice, in the DFT code (1 atoms): 5 s on 16 vCPUs (AMD EPYC).", "PBEsol single point, with a search for lower electronic states, in the DFT code, 4 runs (108 to 144 atoms): 21 to 28 s each on one H100.", "RPBE stresses of the perfect crystal, for its lattice, in the DFT code (1 atoms): 5 s on 16 vCPUs (AMD EPYC).", "RPBE single point, with a search for lower electronic states, in the DFT code, 4 runs (108 to 144 atoms): 20 to 24 s each on one H100.", "r²SCAN single point, with a search for lower electronic states, in the DFT code, 2 runs (108 to 144 atoms): 42 to 49 s each on one H200.", "PBEsol single point, with a search for lower electronic states, in the DFT code, 4 runs (107 to 144 atoms): 110 to 323 s each on 16 vCPUs (AMD EPYC).", "RPBE single point, with a search for lower electronic states, in the DFT code, 4 runs (107 to 144 atoms): 113 to 550 s each on 16 vCPUs (AMD EPYC, Intel Xeon).", "r²SCAN relaxations of forms, paths and saddles in the DFT code, 6 runs (107 to 108 atoms): 305 to 2,623 s each on 8 vCPUs (AMD EPYC, Intel Xeon)."]}